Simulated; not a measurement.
{"property": "segregation of a dopant, solute or vacancy to a planar fault", "host": "CdSe", "host_structure": "wurtzite", "fault": "I2 stacking fault on (0 0 0 1)", "guest": "P on a site of Se, at a charge of −1", "series": ["Guests on sites of Se at the I2 stacking fault on (0 0 0 1) in wurtzite CdSe"], "definition": "A segregation energy is that of the cell with the guest at a site, less that with it at the reference, 13.7 Å from the fault's middle. A negative one means that the fault binds the guest. The cell has a uniform background of opposite charge, and no free carriers. The record is for this charge alone, which needn't be the stable one. The fault is polar: in r²SCAN an electron's potential energy steps by −0.051 eV across it, as the height rises towards the cation face. So a negative guest lies 0.051 eV higher anywhere below the fault, until free carriers screen the step. Its energies are shifted to count from the crystal on the other side, with the repeated cell's own field taken out. Every method takes r²SCAN's step, so they agree more than they otherwise would. ", "method": "r²SCAN in VASP 6.6.1, with plane waves and PAW, in a fixed periodic cell of 192 sites, in which the faults lie 28 Å apart and the guest 15.1 Å from its images. The learned potential PET-MAD, which knows no charge, relaxed 20 starts, with the guest or its neighbours pushed off each site. r²SCAN relaxed every atom, from each ideal site, shaken and without symmetry. It took the PAW files Se, Cd and P, and our own optimiser moved the atoms. Any Bader charges are critic2's, on VASP's grid, and any moments are within the PAW spheres. The plane waves had a cutoff of 350 eV, with Gaussian smearing of 0.01 eV, and energies are taken to zero width. The k-mesh was 2×2×1, shifted off Γ. Each final structure was run with and without spin, unless it had closed shells and a gap of over 0.4 eV, and the lower state kept. HSE06 and PBEsol repeated the main sites as single points on r²SCAN's structures, at 350 and 350 eV. The structures were scaled by 0.992 for PBEsol, which brings the pure host to that functional's own volume. HSE06 began from r²SCAN's spin, at the one k-point (¼, ¼, ¼) and with a coarser grid for the orbitals, and its energies add r²SCAN's change from those to its own mesh and grid. There is no spin–orbit coupling, and no vibration or temperature. Neighbours are listed out to 3.24 Å, or to 1.22 times the nearest one's distance if that is more. The clean fault's and the perfect crystal's values are from smaller cells, with their own meshes and cutoffs. VASP's warning BRMIX is harmless where it comes from starting a charged cell with neutral atoms' densities.", "known_errors": "No segregation energy has been checked against a measurement. Wider or longer cells moved ten guests' energies by 0.003 eV (3%) on average, and at most by 0.019. A search with about three times the starts, and harder shakes, changed one of 32 cases drawn at random by over 0.01 eV: an interstitial H, by 0.08. None of those guests had a lone pair. Any checks and tests that are quoted were made in another program, our DFT code, on like cells. On 33 cases in semiconductors, the two programs' segregation energies differed on average by 0.005 eV (2%) in r²SCAN and 0.004 (2%) in HSE06, and at most by 0.04 of 1.5 eV.", "segregation_energy_on_the_site_nearest_the_fault's_middle_eV": {"r2SCAN": 0.014, "HSE06": 0.016, "PBEsol": 0.013}, "agreement": "The methods agree on the sign. They span 0.003, or 21% of their mean size.", "lowest_site_near_the_fault": {"height_ang": 3.1, "segregation_energy_eV": {"r2SCAN": -0.003, "HSE06": -0.002, "PBEsol": -0.003}}, "sites": [{"height_ang": -0.44, "segregation_energy_eV": {"r2SCAN": 0.014, "HSE06": 0.016, "PBEsol": 0.013}, "r2SCAN": {"without_the_guest": {"stacking": "cubic", "neighbours_ang": "4 Cd at 2.660"}, "neighbours_ang": "4 Cd at 2.482", "move_off_the_site_ang": 0.01, "bader_charge_e": -0.8, "gap_on_a_mesh_that_misses_the_band_edges_eV": 1.5}}, {"height_ang": 3.1, "segregation_energy_eV": {"r2SCAN": -0.003, "HSE06": -0.002, "PBEsol": -0.003}, "r2SCAN": {"without_the_guest": {"stacking": "cubic", "neighbours_ang": "4 Cd at 2.662"}, "neighbours_ang": "4 Cd at 2.482", "move_off_the_site_ang": 0.01, "bader_charge_e": -0.8, "gap_on_a_mesh_that_misses_the_band_edges_eV": 1.52}}, {"height_ang": -3.98, "segregation_energy_eV": {"r2SCAN": 0.043}, "r2SCAN": {"without_the_guest": {"stacking": "hexagonal", "neighbours_ang": "3 Cd at 2.658, 1 Cd at 2.664"}, "neighbours_ang": "4 Cd at 2.482", "move_off_the_site_ang": 0.02, "bader_charge_e": -0.8, "gap_on_a_mesh_that_misses_the_band_edges_eV": 1.47}}, {"height_ang": -11.07, "segregation_energy_eV": {"r2SCAN": 0.051}, "r2SCAN": {"without_the_guest": {"stacking": "hexagonal", "neighbours_ang": "4 Cd at 2.661"}, "neighbours_ang": "4 Cd at 2.483", "move_off_the_site_ang": 0.01, "bader_charge_e": -0.8, "gap_on_a_mesh_that_misses_the_band_edges_eV": 1.44}}, {"height_ang": 13.74, "role": "the reference", "stands_at_eV": 0.0, "r2SCAN": {"without_the_guest": {"stacking": "hexagonal", "neighbours_ang": "4 Cd at 2.661"}, "neighbours_ang": "4 Cd at 2.482", "move_off_the_site_ang": 0.01, "bader_charge_e": -0.8, "gap_on_a_mesh_that_misses_the_band_edges_eV": 1.45}}], "clean_fault_r2SCAN": {"energy_mJ_per_m2": 1.7, "expansion_along_the_normal_ang": 0.0, "volume_for_each_site_ang3": 29.0}, "perfect_crystal_r2SCAN": {"space_group": "P6_3mc (186)", "unstrained_cell_to_which_the_indices_refer": {"a_ang": 4.347, "b_ang": 4.347, "c_ang": 7.089, "alpha": 90.0, "beta": 90.0, "gamma": 120.0}, "bulk_modulus_at_fixed_shape_and_sites_GPa": 52, "unstrained_gap_on_its_own_denser_mesh_eV": 1.08}, "structures_r2SCAN": {"about": "The atoms are those nearest the guest, in Å from it, with z along the fault's normal.", "cell_ang": [[13.04, -7.529, 0.0], [0.0, 15.057, 0.0], [-2.173, -1.255, 28.355]], "at_a_height_of_-0.44_ang": ["P 0.000 0.000 0.000", "Cd 0.001 -2.344 0.814", "Cd 2.025 1.178 0.819", "Cd -2.031 1.171 0.816", "Cd -0.004 0.004 -2.483", "Se -0.002 -2.521 3.522", "Se 2.153 -1.240 -3.549", "Se 2.185 1.266 3.523", "Se -2.157 -1.241 -3.551", "Se 4.336 0.024 0.014", "Se -2.189 1.266 3.522", "Se -0.001 2.492 -3.550", "Se -2.154 -3.766 0.012", "Se 2.152 -3.767 0.012", "Se -2.189 3.749 0.014", "Se -4.342 0.024 0.012", "Se 2.187 3.752 0.013"], "at_the_reference": ["P 0.000 0.000 0.000", "Cd -2.026 -1.170 0.823", "Cd 0.000 2.340 0.823", "Cd 2.027 -1.170 0.822", "Cd 0.002 0.003 -2.484", "Se -0.002 2.514 3.529", "Se -2.180 -1.259 3.529", "Se 2.177 -1.260 3.529", "Se 2.147 3.771 0.014", "Se -2.191 -3.745 0.012", "Se 2.192 -3.744 0.013", "Se -4.339 -0.025 0.012", "Se -2.147 3.771 0.013", "Se 4.340 -0.026 0.014", "Se -2.149 -1.240 -3.564", "Se 2.155 -1.240 -3.562", "Se 0.002 2.488 -3.562", "Cd -0.001 -0.002 4.382"]}, "run_times": ["r²SCAN relaxation of the perfect crystal, in VASP (4 atoms): 225 s on 16 vCPUs (AMD EPYC).", "r²SCAN relaxation of a fault, with single points of it and of the perfect crystal, in VASP, 2 runs (16 to 28 atoms): 248 to 739 s each on 32 vCPUs (AMD EPYC).", "a search of a guest's sites and forms on the learned potential PET-MAD (192 atoms): 99 s on 16 vCPUs (AMD EPYC).", "r²SCAN runs of the wide cell without a guest, in VASP, 2 runs (192 atoms): 1,907 to 6,526 s each on 32 vCPUs (AMD EPYC).", "r²SCAN relaxation and single point of a guest at one site, in VASP, 5 runs (192 atoms): 2,148 to 6,082 s each on 32 vCPUs (AMD EPYC, Intel Xeon).", "HSE06 single points on r²SCAN's structures, in VASP, 3 runs (192 atoms): 8,927 to 11,849 s each on 32 vCPUs (AMD EPYC).", "PBEsol search for the perfect crystal's volume, in VASP (4 atoms): 29 s on 16 vCPUs (Intel Xeon).", "PBEsol single points on r²SCAN's structures, in VASP, 3 runs (192 atoms): 763 to 934 s each on 32 vCPUs (AMD EPYC)."]}